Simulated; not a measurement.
{"formula": "Mg2MoO4(SeO3)", "space_group": "P2_1", "property": "elastic stiffness", "method": {"name": "r²SCAN, from the stresses under strains of about 1% with the atoms relaxed, at 0 K", "program": "dft", "known_error": "In our tests of r²SCAN on semiconductors and insulators without moments, the bulk modulus was typically 6% from the measured one (167 crystals), and the shear modulus 4%, mostly too high (57)."}, "notes": ["The constants are the independent ones, in Voigt's notation, with x along a and y in the plane of a and b.", "The first three moduli are a polycrystal's, as Hill's means of Reuss's and Voigt's bounds, and they give the sound speeds and the Debye temperature. The hydrostatic bulk modulus is a single crystal's, in the limit of zero pressure. The minimum conductivity is Cahill's estimate of what vibrations alone would carry in the same solid fully disordered, at high temperature, and isn't the crystal's.", "An elastically stable crystal can still have unstable vibrations.", "The remaining notes are on the crystal's structure and ground state.", "In a wide-gap oxide of Ti, V, Nb, Ta, Mo or W, the gap in r²SCAN is typically 0 to 15% below the measured edge of absorption, by our tests."], "structure": {"cell": {"a": 5.259, "b": 8.415, "c": 6.943, "beta": 97.98}, "sites": [["Mg", "2a", 0.0386, 0, 0.2677], ["Mg", "2a", 0.4356, 0.8242, 0.0109], ["Mo", "2a", 0.4168, 0.3283, 0.4861], ["Se", "2a", 0.0391, 0.1293, 0.8781], ["O", "2a", 0.1604, 0.6592, 0.949], ["O", "2a", 0.1888, 0.3107, 0.8736], ["O", "2a", 0.1999, 0.4781, 0.5301], ["O", "2a", 0.254, 0.1461, 0.4573], ["O", "2a", 0.2651, 0.0346, 0.0375], ["O", "2a", 0.3276, 0.8202, 0.3106], ["O", "2a", 0.4693, 0.8696, 0.7339]], "relaxed_in": "r²SCAN", "starting_structure": "a guess, made by putting other elements into another crystal's structure, and relaxing or resizing it with learned potentials"}, "values": {"bulk_modulus_GPa": 53.1, "shear_modulus_GPa": 28.2, "young_modulus_GPa": 71.9, "poisson_ratio": 0.27, "elastically_stable": true, "elastic_constants_GPa": {"C11": 117, "C12": 33.7, "C13": 46.7, "C22": 59.0, "C23": 40.3, "C33": 120, "C44": 39.2, "C55": 31.9, "C66": 24.1, "C15": 2.4, "C25": 16.4, "C35": 5.1, "C46": 5.6}, "density_g_per_cm3": 3.66, "hydrostatic_bulk_modulus_GPa": 46.5, "bulk_modulus_bounds_GPa": [46.5, 59.7], "shear_modulus_bounds_GPa": [25.7, 30.7], "universal_anisotropy_index": 1.3, "bulk_over_shear_modulus": 1.88, "young_moduli_along_x_y_z_GPa": [90.8, 35.4, 85.6], "linear_compressibilities_along_x_y_z_per_TPa": [3.26, 16.2, 2.02], "longitudinal_sound_speed_km_per_s": 4.98, "transverse_sound_speed_km_per_s": 2.78, "mean_sound_speed_km_per_s": 3.09, "debye_temperature_K": 383, "minimum_lattice_thermal_conductivity_W_per_m_K": 1.0}, "ground_state": {"method": "r²SCAN", "program": "dft", "energy_above_hull_meV_per_atom": 5, "magnetic_order": "none"}, "run_times": {"this_property": ["r²SCAN relaxation in a fixed cell for the elastic constants, 9 runs (22 atoms, 60 k-points): from 15 s (2 steps) to 45 s (6 steps) on 16 vCPUs (AMD EPYC), summing to 4.3 min."]}}